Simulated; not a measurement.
{"subject": "Diffusion of Ar along the coincidence interface of Rh(111) with Al-terminated α-Al2O3(0001)", "series": ["Solutes and the host's own atoms diffusing along the coincidence interface of Rh(111) with Al-terminated α-Al2O3(0001), in which the moving element changes", "Diffusion of Ar along interfaces of Rh (fcc), in which the liner or cap changes"], "method": "Plane-wave PAW r²SCAN, at a cutoff of 540 eV, with no spin–orbit coupling, zero-point energy, tunnelling or entropy. The periodic cell has 164 sites and one defect, 9.3 Å from its images. Its size is fixed, as are the atoms at its second interface, 15.2 Å away through the Rh and 9.7 Å on the other side. The perfect crystal's cell has 108 sites, and meshes that are about as dense. A learned potential proposed the defect's forms and the hops between them, some of several atoms at once, from 4.5 Å into the Rh, where heights are negative, to 1.0 Å beyond the interface. The guest wasn't tried on the sites of the Al2O3 or inside that, where it may lie lower. An optimiser of ours then relaxed on r²SCAN's forces the forms that might be lowest, and the forms and saddles of the lowest routes, aiming at 0.03 eV/Å, on 6 k-points and with a Gaussian smearing of 0.25 eV. Those runs had no spin. It passed by those of the host's hops that the potential, corrected by the case's DFT results, put about 0.3 eV or more under their route's top. Hops in which atoms pass from site to site in a ring round the cell were left out. Each relaxed hop was traced from end to end, in steps that move no atom by more than about 1 Å, so a short one may have no points but its ends and its top. No frequencies were calculated. Each energy is a single point on 33 k-points, with a search for lower electronic states, extrapolated from a smearing of 0.15 eV. There the program solves a few k-points and interpolates to the rest, and the search's trials take a coarser mesh. The other methods are such single points on r²SCAN's deciding structures, on 33 k-points, scaled to their own volume of Rh: PBEsol (510 eV, lengths × 0.9943) and RPBE (510 eV, lengths × 1.0142). Lengths, charges and moments are r²SCAN's. A route is a chain of hops that carries Ar on without end, at least partly along the named direction, and its migration barrier is its highest point over that defect's lowest form. A guest and its vacancy or extra atom travel together, within about half the cell's width, so routes on which they part are left out. Each activation energy counts from the lowest state in its own cell, so where the interface binds the mover it can have a higher one than the crystal and still carry more. An activation energy adds the cost of forming that defect from the lowest state of Ar in the same cell, with the host's atoms taken from or given to the perfect crystal.", "known_errors": "In random cases without a gap, a second search, twice as hard and on another potential, changed the easiest direction's value by 0.03 eV on average (2% of the mean value), and by over 0.1 eV in 4 of 32, and the other direction's by 0.02 eV on average (1% of the mean value), and by over 0.1 eV in 3 of 32. In tests, mostly of metals' grain boundaries, a new search in a cell of about twice the area changed the easiest direction's value by 0.15 eV on average (8% of the mean value), and by over 0.1 eV in 7 of 12, and the other direction's by 0.13 eV on average (6% of the mean value), and by over 0.1 eV in 3 of 11. One ordered boundary or interface at 0 K isn't a real one, which is more disordered and has many routes.", "lab_check": "This sort missed its lab check, of activation energies along wires' interfaces. Differences between liners or caps were off by 0.39 eV, or 128% of their measured size. Real liners and caps are often amorphous, and ours are crystals.", "clean_interface": {"method": "r²SCAN", "surface_cells_of_wire_and_partner": [3, 1], "angle_between_their_shortest_lattice_vectors_deg": 30.0, "wire_strain_percent": 0, "partner_principal_strains_percent": [-2.2, -2.2], "wire_thickness_A": 15.2, "partner_thickness_A": 9.7, "wire_atoms_in_a_full_layer": 12, "wire_atoms_added_at_the_interface": 0, "wires_outer_layers": [{"atoms": 12, "spacing_from_the_partners_first_layer_A": 1.94}], "pairs_across_the_interface": {"Rh-Al": {"shortest_A": 2.54, "within_3.16_A": {"pairs_per_nm2": 16.0, "mean_A": 2.54}}, "Rh-O": {"shortest_A": 2.33, "within_2.5_A": {"pairs_per_nm2": 16.0, "mean_A": 2.33}}}, "work_of_separation_J_m2": 1.43, "work_of_parting_one_layer_within_the_wire_J_m2": 4.7, "found_by": "learned potentials' searches over translations and the number of the wire's atoms, with the lowest forms relaxed in r²SCAN. The orientation and termination were chosen, and the interface was kept sharp.", "works_between_the_materials": "They're of this form in a slab with the oxide's far face bare, since a second interface raises them."}, "in_the_perfect_crystal": [{"defect": "Ar on a site", "searched": {"PET-MAD": {"starts": 5, "forms": 1}, "r²SCAN": {"forms": 1}}, "forms": [{"form": "A", "Ar": {"neighbours_A": {"Rh": [2.77, 2.77, 2.77, 2.77, 2.77, 2.77, 2.77, 2.77, 2.77, 2.77, 2.77, 2.77]}, "next_atom_beyond_those_A": 3.78, "Voronoi_volume_A3": 15.0, "from_the_nearest_Rh_site_A": 0.0, "Bader_charge_e": -0.1}, "over_the_lowest_form_eV": {"r²SCAN": 0.0}}], "lowest_form_over_the_lowest_state_of_Ar_here_eV": {"r²SCAN": 0.0, "PBEsol": 0.0, "RPBE": 0.0}}, {"defect": "Ar in place of Rh, with one Rh vacancy", "searched": {"PET-MAD": {"starts": 20, "forms": 4, "paths": 8}, "r²SCAN": {"forms": 2, "paths": 1}}, "forms": [{"form": "A", "Ar": {"neighbours_A": {"Rh": [2.46, 2.46, 2.46, 2.47]}, "next_atom_beyond_those_A": 3.05, "Voronoi_volume_A3": 17.9, "from_the_nearest_Rh_site_A": 1.34, "Bader_charge_e": -0.07}, "emptiest_Rh_site_before_it_was_emptied": {"neighbours_A": {"Rh": [2.69, 2.69, 2.69, 2.69, 2.69, 2.69, 2.69, 2.69, 2.69, 2.69, 2.69, 2.69]}, "next_atom_beyond_those_A": 3.8, "Voronoi_volume_A3": 13.7}, "nearest_atom_to_that_site_now_A": 1.35, "Ar_to_that_A": 1.35, "over_the_lowest_form_eV": {"r²SCAN": 0.0}}, {"form": "B", "Ar": {"neighbours_A": {"Rh": [2.75, 2.75, 2.75, 2.75, 2.75, 2.77, 2.77, 2.79, 2.79, 2.8, 2.82, 2.82]}, "next_atom_beyond_those_A": 3.73, "Voronoi_volume_A3": 15.1, "from_the_nearest_Rh_site_A": 0.07, "Bader_charge_e": -0.1}, "emptiest_Rh_site_before_it_was_emptied": {"neighbours_A": {"Rh": [2.69, 2.69, 2.69, 2.69, 2.69, 2.69, 2.69, 2.69, 2.69, 2.69, 2.69, 2.69]}, "next_atom_beyond_those_A": 3.8, "Voronoi_volume_A3": 13.7}, "nearest_atom_to_that_site_now_A": 2.56, "Ar_to_that_A": 4.59, "over_the_lowest_form_eV": {"r²SCAN": 1.34}}], "lowest_form_over_the_lowest_state_of_Ar_here_eV": {"r²SCAN": 0.36, "PBEsol": 0.62, "RPBE": 0.38}, "main_hops": [{"hop": 1, "between_forms": ["A", "B"], "atoms_that_move_A": [["Rh", 2.53], ["Ar", 1.28]], "Ar_at_the_top": {"neighbours_A": {"Rh": [2.53, 2.54, 2.6, 2.66, 2.81, 2.86, 2.97, 2.98, 2.99, 3.04, 3.07]}, "next_atom_beyond_those_A": 3.2, "Voronoi_volume_A3": 16.0, "Bader_charge_e": -0.09}, "top_over_its_two_ends_eV": {"r²SCAN": [2.35, 1.02]}, "top_over_the_lowest_form_eV": {"r²SCAN": 2.35}}], "lowest_route_in_any_direction": {"hops_in_a_repeat": 4, "repeat_A": 2.69, "highest_hop": 1, "migration_barrier_eV": {"r²SCAN": 2.35, "PBEsol": 2.48, "RPBE": 2.16}}}, {"defect": "Ar as an interstitial, or on a site beside an interstitial Rh atom", "not_calculated": "The learned potential put this defect's forms, and any routes that it found, over 1 eV above another's."}], "at_the_interface": [{"defect": "Ar on a site", "searched": {"PET-MAD": {"starts": 20, "forms": 4}, "r²SCAN": {"forms": 1}}, "forms": [{"form": "A", "Ar": {"height_A": -0.78, "neighbours_A": {"O": [2.44], "Rh": [2.48, 2.49, 2.74, 2.76, 2.85, 2.86], "Al": [2.68]}, "next_atom_beyond_those_A": 3.09, "Voronoi_volume_A3": 15.2, "from_the_nearest_Rh_site_A": 0.37, "Bader_charge_e": -0.08, "moment_muB": 0.0}, "over_the_lowest_form_eV": {"r²SCAN": 0.0}}]}, {"defect": "Ar in place of Rh, with one Rh vacancy", "searched": {"PET-MAD": {"starts": 82, "forms": 55, "paths": 129}, "r²SCAN": {"forms": 9, "paths": 6, "further_tops_looked_at": 1}}, "forms": [{"form": "A", "Ar": {"height_A": -0.77, "neighbours_A": {"Rh": [2.41, 2.52, 2.59], "O": [2.61, 2.69], "Al": [2.72]}, "next_atom_beyond_those_A": 3.07, "Voronoi_volume_A3": 17.4, "from_the_nearest_Rh_site_A": 1.21, "Bader_charge_e": -0.06, "moment_muB": 0.0}, "emptiest_Rh_site_before_it_was_emptied": {"height_A": -0.97, "neighbours_A": {"O": [2.33], "Al": [2.54], "Rh": [2.61, 2.61, 2.62, 2.62, 2.66, 2.67, 2.71, 2.84, 2.84]}, "next_atom_beyond_those_A": 3.47, "Voronoi_volume_A3": 13.5}, "nearest_atom_to_that_site_now_A": 1.44, "Ar_to_that_A": 1.44, "host_atoms_well_off_their_sites": 1, "over_the_lowest_form_eV": {"r²SCAN": 0.0}}, {"form": "B", "Ar": {"height_A": -0.79, "neighbours_A": {"Rh": [2.41, 2.51, 2.58], "O": [2.58, 2.66], "Al": [2.73]}, "next_atom_beyond_those_A": 3.06, "Voronoi_volume_A3": 17.4, "from_the_nearest_Rh_site_A": 1.2, "Bader_charge_e": -0.05, "moment_muB": 0.0}, "emptiest_Rh_site_before_it_was_emptied": {"height_A": -0.97, "neighbours_A": {"O": [2.33], "Al": [2.54], "Rh": [2.61, 2.61, 2.62, 2.62, 2.66, 2.67, 2.71, 2.84, 2.84]}, "next_atom_beyond_those_A": 3.47, "Voronoi_volume_A3": 13.5}, "nearest_atom_to_that_site_now_A": 1.44, "Ar_to_that_A": 1.44, "host_atoms_well_off_their_sites": 1, "over_the_lowest_form_eV": {"r²SCAN": 0.05}}, {"form": "C", "Ar": {"height_A": -0.71, "neighbours_A": {"Rh": [2.45, 2.45, 2.67], "O": [2.53, 2.67]}, "next_atom_beyond_those_A": 3.11, "Voronoi_volume_A3": 17.8, "from_the_nearest_Rh_site_A": 1.18, "Bader_charge_e": -0.02, "moment_muB": 0.0}, "emptiest_Rh_site_before_it_was_emptied": {"height_A": -0.97, "neighbours_A": {"O": [2.33], "Al": [2.54], "Rh": [2.61, 2.61, 2.62, 2.62, 2.66, 2.67, 2.71, 2.84, 2.84]}, "next_atom_beyond_those_A": 3.47, "Voronoi_volume_A3": 13.5}, "nearest_atom_to_that_site_now_A": 1.49, "Ar_to_that_A": 1.49, "host_atoms_well_off_their_sites": 1, "over_the_lowest_form_eV": {"r²SCAN": 0.09}}, {"form": "D", "Ar": {"height_A": -0.75, "neighbours_A": {"Rh": [2.4, 2.5, 2.64], "O": [2.48, 2.79], "Al": [2.79]}, "next_atom_beyond_those_A": 3.11, "Voronoi_volume_A3": 17.6, "from_the_nearest_Rh_site_A": 1.01, "Bader_charge_e": -0.03, "moment_muB": 0.0}, "emptiest_Rh_site_before_it_was_emptied": {"height_A": -0.97, "neighbours_A": {"O": [2.33], "Al": [2.54], "Rh": [2.61, 2.61, 2.62, 2.62, 2.66, 2.67, 2.71, 2.84, 2.84]}, "next_atom_beyond_those_A": 3.47, "Voronoi_volume_A3": 13.5}, "nearest_atom_to_that_site_now_A": 1.64, "Ar_to_that_A": 1.64, "host_atoms_well_off_their_sites": 1, "over_the_lowest_form_eV": {"r²SCAN": 0.4}}], "main_hops": [{"hop": 1, "between_forms": ["one that isn't listed", "one that isn't listed"], "atoms_that_move_A": [["Rh", 2.46], ["Ar", 1.16]], "Ar_at_the_top": {"height_A": -0.74, "neighbours_A": {"O": [2.47, 2.85, 3.08], "Rh": [2.48, 2.58, 2.65, 2.87, 3.07], "Al": [2.9]}, "next_atom_beyond_those_A": 3.16, "Voronoi_volume_A3": 16.8, "Bader_charge_e": -0.03, "moment_muB": 0.0}, "top_over_the_lowest_form_eV": {"r²SCAN": 2.28}}, {"hop": 2, "between_forms": ["C", "D"], "atoms_that_move_A": [["Rh", 2.84], ["Ar", 1.08]], "Ar_at_the_top": {"height_A": -0.72, "neighbours_A": {"Rh": [2.34], "O": [2.36]}, "next_atom_beyond_those_A": 2.75, "Voronoi_volume_A3": 16.6, "Bader_charge_e": -0.04, "moment_muB": 0.0}, "top_over_its_two_ends_eV": {"r²SCAN": [2.28, 1.97]}, "top_over_the_lowest_form_eV": {"r²SCAN": 2.37}}, {"hop": 3, "between_forms": ["one that isn't listed", "one that isn't listed"], "atoms_that_move_A": [["Rh", 2.82], ["Ar", 1.1]], "Ar_at_the_top": {"height_A": -0.74, "neighbours_A": {"O": [2.35], "Rh": [2.35]}, "next_atom_beyond_those_A": 2.77, "Voronoi_volume_A3": 16.2, "Bader_charge_e": -0.04, "moment_muB": 0.01}, "top_over_the_lowest_form_eV": {"r²SCAN": 2.37}}], "lowest_route_along_[-101]": {"hops_in_a_repeat": 14, "repeat_A": {"[-101]": 4.03, "[1-21]": 2.33}, "highest_hop": 3, "migration_barrier_eV": {"r²SCAN": 2.37, "PBEsol": 2.51, "RPBE": 2.07}}, "lowest_route_along_[1-21]": {"hops_in_a_repeat": 14, "repeat_A": {"[-101]": 4.03, "[1-21]": 2.33}, "highest_hop": 3, "migration_barrier_eV": {"r²SCAN": 2.37, "PBEsol": 2.51, "RPBE": 2.07}}}, {"defect": "Ar as an interstitial, or on a site beside an interstitial Rh atom", "not_calculated": "The learned potential put this defect's forms, and any routes that it found, over 1 eV above another's."}], "no_result": "These searches give no activation energy along the interface, since its energies there include the clean cell's own gain.", "run_times": ["search for forms and paths on the learned potential PET-MAD, 12 runs (107 to 164 atoms): 2 to 1,211 s each on 8 vCPUs (AMD EPYC, Intel Xeon).", "search for forms and paths on the learned potential PET-MAD, 2 runs (163 to 165 atoms): 1,234 to 7,811 s each on 16 vCPUs (AMD EPYC).", "force constants on the learned potential PET-MAD, from which DFT's optimiser starts, 7 runs (163 to 164 atoms): 45 to 234 s each on 8 vCPUs (AMD EPYC, Intel Xeon).", "r²SCAN relaxations of forms, paths and saddles in the DFT code, 7 runs (163 to 164 atoms): 20 to 121 s each on one H100.", "r²SCAN single point, with a search for lower electronic states, in the DFT code, 12 runs (107 to 164 atoms): 41 to 128 s each on one H100.", "PBEsol stresses of the perfect crystal, for its lattice, in the DFT code (1 atoms): 6 s on 16 vCPUs (AMD EPYC).", "PBEsol single point, with a search for lower electronic states, in the DFT code, 9 runs (107 to 164 atoms): 22 to 42 s each on one H100.", "RPBE stresses of the perfect crystal, for its lattice, in the DFT code (1 atoms): 5 s on 16 vCPUs (AMD EPYC).", "RPBE single point, with a search for lower electronic states, in the DFT code, 9 runs (107 to 164 atoms): 24 to 37 s each on one H100.", "r²SCAN single point, with a search for lower electronic states, in the DFT code, 2 runs (108 to 164 atoms): 37 to 96 s each on one H200.", "PBEsol single point, with a search for lower electronic states, in the DFT code (164 atoms): 34 s on one H200.", "RPBE single point, with a search for lower electronic states, in the DFT code (164 atoms): 40 s on one H200.", "r²SCAN relaxations of forms, paths and saddles in the DFT code, 4 runs (107 to 108 atoms): 362 to 720 s each on 8 vCPUs (AMD EPYC 9755)."]}